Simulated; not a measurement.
{"property": "ideal tensile strength", "host": "Sb2Te3", "host_structure": "tetradymite", "load": "tension along [0 0 0 1]", "series": ["Ideal strengths of tetradymite Sb2Te3", "The ideal strength of tetradymite crystals in tension along [0 0 0 1]"], "definition": "The crystal is stretched along [0 0 0 1], which is z, with its atoms and the other five stresses relaxed. The x axis is along [2 -1 -1 0]. The ideal strength is the first peak of the true stress against the engineering strain, along a path that keeps the cell's periodicity and the symmetry that the load leaves. It is an upper bound for a crystal with no defects, and real ones usually fail far below it.", "method": "r²SCAN+rVV10, rev-vdW-DF2 and optB88-vdW each relaxed the crystal and followed its own path, in VASP 6.6.1 (a patched build), in a cell of 5 atoms with 864 k-points and Gaussian smearing of 0.1 eV. All values are from plane waves to 600 eV and the PAW datasets Sb_d_GW and Te (but Te_sv_GW in rev-vdW-DF2 and Te_sv_GW in optB88-vdW). Stresses were corrected for the basis's Pulay stress. An optimiser of ours relaxed whatever the load's symmetry leaves free, until what was left should change the stress by about 1% or 0.02 GPa, though a point, even the peak, can be some 6% high where the crystal is about to give way. The highest point was then nudged, within that symmetry, and relaxed again more tightly. A fall of under 2% or 0.03 GPa isn't counted as a peak. The peak is the highest calculated point, so its strain can be off by half a step, and its stress can be about 2% low. The runs had no spin. r²SCAN+rVV10's path was tested near its highest stress, and further back if it was unstable there. The test took the phonons by finite displacements (Phonopy), at the 4 wavevectors of a supercell of 20 atoms with 32 k-points, and long waves in every direction from the elastic constants under that stress. It misses instabilities at other wavevectors, and any that has healed by that strain. Wavevectors are in the conventional cell's reciprocal vectors. Gaps are those on the k-mesh. There is no spin–orbit coupling, zero-point motion or temperature.", "known_errors": "On the cases calculated so far, the main method missed its check against published measurements, most of them taken from abstracts or at second hand: the limit in tension should be at least the strength of the best whiskers, nanowires and sheets, and was 2.4 times that at the median of 31 axes. But it was over 10% below in 5, mostly fcc metals along [1 1 0], whose measurements are themselves doubtful. Over all, the order was right in 84% of the pairs whose measurements differ by over 30%. In a sample of cases, a finer k-mesh with less smearing moved most peaks by under 1%, but several metals' by up to 7%. Where a curve pauses, the mesh can also decide whether that pause counts as the first peak, and so change the value severalfold. Single points in a second code, our DFT code, on the same structures gave most peak stresses within 2%, and all over 1 GPa within 6%. ", "peak_stress_GPa": {"r2SCAN+rVV10": 1.26, "rev-vdW-DF2": 1.26, "optB88-vdW": 1.28}, "agreement": "The methods span 0.02 GPa, or 2% of their mean size.", "strain_at_the_peak_percent": {"r2SCAN+rVV10": 8.8, "rev-vdW-DF2": 11.0, "optB88-vdW": 10.8}, "how_the_path_ends": {"r2SCAN+rVV10, rev-vdW-DF2 and optB88-vdW": "The stress passes through a smooth peak."}, "earlier_instability": "In r²SCAN+rVV10 no tested phonon or long wave is clearly unstable at a strain of 8.8%, where the stress is 100% of its highest.", "peak_stress_over_modulus_under_this_load_r2SCAN+rVV10": 0.05, "unstrained_crystal": {"space_group": "R-3m (166)", "conventional_cell_to_which_the_indices_refer": {"r2SCAN+rVV10": {"a_ang": 4.292, "c_ang": 31.008, "gamma": 120.0}, "rev-vdW-DF2": {"a_ang": 4.323, "c_ang": 30.561, "gamma": 120.0}, "optB88-vdW": {"a_ang": 4.349, "c_ang": 30.834, "gamma": 120.0}}, "modulus_under_this_load_from_the_elastic_constants_r2SCAN+rVV10_GPa": 25.3, "the_same_from_a_parabola_through_the_path's_first_three_points_r2SCAN+rVV10_GPa": 26.0, "structure_r2SCAN+rVV10": {"cell_ang": [[2.146, 1.239, 10.336], [-2.146, 1.239, 10.336], [0.0, -2.478, 10.336]], "atoms_ang": ["Sb 0.000 0.000 12.316", "Sb 0.000 0.000 18.692", "Te 0.000 0.000 0.000", "Te 0.000 0.000 6.656", "Te 0.000 0.000 24.352"]}}, "path_r2SCAN+rVV10": {"columns": ["strain_percent", "stress_GPa", "energy_meV_per_atom", "volume_change_percent", "strain_along_x_percent", "strain_along_y_percent", "the_Sb–Te_bond_that_stretches_most_ang", "space_between_layers_ang", "gap_eV"], "rows": ["0.0 | 0.0 | 0.0 | 0.0 | 0.0 | 0.0 | 3.172 | 2.976 | 0.28", "1.0 | 0.25 | 0.3 | 0.6 | -0.2 | -0.2 | 3.174 | 3.052 | 0.34", "2.5 | 0.57 | 1.5 | 1.7 | -0.4 | -0.4 | 3.176 | 3.172 | 0.42", "5.0 | 0.97 | 5.5 | 3.5 | -0.7 | -0.7 | 3.18 | 3.385 | 0.54", "7.5 | 1.19 | 11.0 | 5.5 | -0.9 | -0.9 | 3.182 | 3.617 | 0.65", "8.8 | 1.26 | 14.2 | 6.6 | -1.0 | -1.0 | 3.183 | 3.737 | 0.7", "10.0 | 1.25 | 17.4 | 7.8 | -1.0 | -1.0 | 3.182 | 3.869 | 0.76", "12.5 | 1.25 | 23.8 | 10.2 | -1.0 | -1.0 | 3.183 | 4.122 | 0.8", "15.0 | 1.14 | 29.8 | 12.7 | -1.0 | -1.0 | 3.182 | 4.387 | 0.83"]}, "tests_of_stability_r2SCAN+rVV10": {"columns": ["strain_percent", "lowest_phonon", "stiffness_of_the_softest_long_wave_GPa"], "rows": ["8.8 | 0.81 THz at q = (0.5, 0, -1) | 2.2"]}, "path_rev-vdW-DF2_strain_percent_and_stress_GPa": "0.0 0.0; 1.0 0.26; 2.5 0.59; 5.0 0.96; 7.5 1.16; 8.8 1.23; 9.4 1.24; 10.0 1.22; 11.0 1.26; 11.6 1.25; 12.5 1.25; 15.0 1.18", "path_optB88-vdW_strain_percent_and_stress_GPa": "0.0 0.0; 1.0 0.23; 2.5 0.54; 5.0 0.92; 7.5 1.16; 8.8 1.22; 10.0 1.26; 10.8 1.28; 12.5 1.24; 15.0 1.2", "at_the_highest_stress_r2SCAN+rVV10": {"space_group": "R-3m (166)", "stresses_xx_yy_zz_yz_xz_xy_GPa_tension_positive": [-0.01, -0.01, 1.26, 0.0, 0.0, 0.0], "bonds_in_the_cell_with_their_lengths_unstrained_and_here_ang": ["6 Sb–Te: 3.17 to 3.18", "6 Sb–Te: 3.00 to 3.00"], "structure": {"cell_ang": [[2.125, 1.227, 11.241], [-2.125, 1.227, 11.241], [0.0, -2.453, 11.241]], "atoms_ang": ["Sb 0.000 0.000 13.268", "Sb 0.000 0.000 20.454", "Te 0.000 0.000 0.000", "Te 0.000 0.000 7.489", "Te 0.000 0.000 26.233"]}}, "run_times": ["r²SCAN+rVV10 relaxation of the crystal, in VASP (5 atoms): 4,817 s on 16 vCPUs (Intel Xeon).", "r²SCAN+rVV10 relaxations along the path, in VASP, 5 runs (5 atoms): 1,494 to 1,999 s each on 16 vCPUs (AMD EPYC, Intel Xeon).", "r²SCAN+rVV10 phonons and stiffness of the unstrained crystal, in VASP (20 atoms): 12,957 s on 32 vCPUs (AMD EPYC).", "r²SCAN+rVV10 phonons and stiffness of the strained crystal, in VASP (20 atoms): 12,525 s on 32 vCPUs (Intel Xeon).", "rev-vdW-DF2 relaxation of the crystal, in VASP (5 atoms): 3,486 s on 16 vCPUs (AMD EPYC).", "rev-vdW-DF2 relaxations along the path, in VASP, 11 runs (5 atoms): 1,161 to 2,442 s each on 16 vCPUs (AMD EPYC, Intel Xeon).", "optB88-vdW relaxation of the crystal, in VASP (5 atoms): 3,812 s on 16 vCPUs (AMD EPYC).", "optB88-vdW relaxations along the path, in VASP, 7 runs (5 atoms): 1,317 to 2,772 s each on 16 vCPUs (AMD EPYC)."]}